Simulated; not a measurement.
{"formula": "Ac3Re2O10", "space_group": "C2/m", "property": "band gap", "method": {"name": "HSE06, without phonons or spin–orbit coupling", "program": "dft", "known_error": "We have no test on such magnets, and in our tests on 44 magnetic insulators of 3d metals HSE06 missed the measured gap by 0.7 eV on average."}, "notes": ["Whether the gap is direct is judged in the zone of the magnetic cell, which is twice as large as the crystal's primitive cell and folds its bands.", "Spin–orbit coupling, which is left out, may change this gap.", "An atomic sphere holds only a third to three quarters of a 4d or 5d ion's spin.", "The remaining notes are on the crystal's structure and ground state.", "r²SCAN can choose the wrong magnetic order, or give one to a crystal that really has none."], "caution": "Some of these results are doubtful; see the notes after them.", "values": {"band_gap_eV": 1.25, "gap_type": "indirect", "least_direct_gap_eV": 1.4, "band_gap_with_spin_orbit_eV": null, "sizes_of_the_largest_moments_within_atomic_spheres_μB": {"Re": 0.17}}, "structure": {"cell": {"a": 8.1, "b": 8.084, "c": 7.252, "beta": 116.04}, "sites": [["Ac", "2a", 0, 0, 0], ["Ac", "4h", 0, 0.2579, 0.5], ["Re", "4i", 0.3658, 0, 0.8266], ["O", "4i", 0.1014, 0, 0.7226], ["O", "4i", 0.3223, 0, 0.5314], ["O", "4i", 0.3604, 0, 0.0976], ["O", "8j", 0.1345, 0.2706, 0.2092]], "relaxed_in": "r²SCAN", "starting_structure": "a guess, made by putting other elements into another crystal's structure, and relaxing or resizing it with learned potentials"}, "ground_state": {"method": "r²SCAN", "program": "dft", "energy_above_hull_meV_per_atom": 0, "band_gap_eV": 0.47, "band_gap_with_spin_orbit_eV": 0.43, "magnetic_order": "antiferromagnetic"}, "notes_on_the_results": {"notes": ["HSE06 can hold up moments and open a false gap in a compound of a 4d or 5d metal that is really a metal, as many ruthenates and molybdates are.", "HSE06 with spin–orbit coupling isn't set up here for magnets. The change that the coupling makes in r²SCAN would leave a gap of 1.21 eV, but what it does to this partly filled shell there needn't hold in HSE06."]}, "run_times": {"this_property": ["HSE06 single point with band energies (30 atoms, 12 k-points, bands at 3 k-points, spin-polarised): 84 s on 32 vCPUs (Intel Xeon)."]}}